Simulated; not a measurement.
{"series": "Ordered monolayers: R = 1H,1H,2H,2H-perfluorodecyl; bare Au(111); 2.75 molecules per nm²", "what_changes": "the head", "about": "These values are gathered from the members' own records, and the series may have further members that aren't given here. A pair of members is compared in the methods that have both. The methods disagree on it if two put it in opposite orders, each by more than any stated margin, and it's otherwise too close to tell if one is within that margin. Signs are counted likewise. A percentage is null where the mean size is within the margin. Agreement between methods doesn't show that they're right.", "quantities": [{"quantity": "the energy of the equation, per molecule, in eV", "methods_and_checks": ["Plane-wave PAW DFT in VASP 6.6.1, at 0 K with no vibrations. rev-vdW-DF2 relaxed the structures, and r²SCAN+rVV10, optB88-vdW and BEEF-vdW are single points on those. These calculations missed our marks against measured monolayers, as their changes of work function are off by 69 to 87%, mostly too negative, and their energies are unchecked. A second, harder search of 55 random layers found a packing over 0.1 eV lower for 3 of them, by up to 0.3 eV (16%). It moved their changes of work function, which depend strongly on the packing, by about 0.14 eV (12%) on average, and by up to 1.6 eV."], "members": [{"member": "R–COOH → RCOO* + ½ H₂", "rev-vdW-DF2": -0.31, "r²SCAN+rVV10": -0.6, "optB88-vdW": -0.84, "BEEF-vdW": -0.21}, {"member": "R–C≡CH → RCC* + ½ H₂", "rev-vdW-DF2": -0.53, "r²SCAN+rVV10": -0.83, "optB88-vdW": -0.88, "BEEF-vdW": -0.1}, {"member": "R–NH₂ → RNH₂*", "rev-vdW-DF2": -1.33, "r²SCAN+rVV10": -1.66, "optB88-vdW": -1.84, "BEEF-vdW": -1.09}, {"member": "R–OH → RO* + ½ H₂", "rev-vdW-DF2": 0.19, "r²SCAN+rVV10": -0.07, "optB88-vdW": -0.27, "BEEF-vdW": 0.37}, {"member": "R–PO(OH)₂ → RPO₃* + H₂", "rev-vdW-DF2": 0.51, "r²SCAN+rVV10": 0.26, "optB88-vdW": -0.01, "BEEF-vdW": 0.77}, {"member": "R–PO(OH)₂ → RPO₃H* + ½ H₂", "rev-vdW-DF2": -1.04, "r²SCAN+rVV10": -1.34, "optB88-vdW": -1.59, "BEEF-vdW": -0.86}, {"member": "R–SH → RS* + ½ H₂", "rev-vdW-DF2": -1.26, "r²SCAN+rVV10": -1.57, "optB88-vdW": -1.7, "BEEF-vdW": -0.9}, {"member": "R–SO₃H → RSO₃* + ½ H₂", "rev-vdW-DF2": -0.77, "r²SCAN+rVV10": -1.12, "optB88-vdW": -1.32, "BEEF-vdW": -0.69}], "agreement": {"margin": 0.1, "all methods": {"on_each_member's_sign": {"agree": 5, "disagree": 1, "too_close_to_tell": 2}, "on_each_pair's_order": {"agree": 25, "disagree": 1, "too_close_to_tell": 2}}, "r²SCAN+rVV10 against rev-vdW-DF2": {"on_each_member's_sign": {"agree": 7, "disagree": 0, "too_close_to_tell": 1}, "on_each_pair's_order": {"agree": 27, "disagree": 0, "too_close_to_tell": 1}, "mean_difference": -0.299, "mean_absolute_difference_as_percent_of_the_mean_size": 40.2, "mean_absolute_difference_in_changes_between_members_as_percent_of_their_mean_size": 4.9}, "optB88-vdW against rev-vdW-DF2": {"on_each_member's_sign": {"agree": 6, "disagree": 1, "too_close_to_tell": 1}, "on_each_pair's_order": {"agree": 26, "disagree": 0, "too_close_to_tell": 2}, "mean_difference": -0.489, "mean_absolute_difference_as_percent_of_the_mean_size": 65.8, "mean_absolute_difference_in_changes_between_members_as_percent_of_their_mean_size": 9.6}, "BEEF-vdW against rev-vdW-DF2": {"on_each_member's_sign": {"agree": 7, "disagree": 0, "too_close_to_tell": 1}, "on_each_pair's_order": {"agree": 25, "disagree": 1, "too_close_to_tell": 2}, "mean_difference": 0.229, "mean_absolute_difference_as_percent_of_the_mean_size": 30.8, "mean_absolute_difference_in_changes_between_members_as_percent_of_their_mean_size": 18.0}}}, {"quantity": "the change of work function, in eV", "methods_and_checks": ["Plane-wave PAW DFT in VASP 6.6.1, at 0 K with no vibrations. rev-vdW-DF2 relaxed the structures, and r²SCAN+rVV10, optB88-vdW and BEEF-vdW are single points on those. These calculations missed our marks against measured monolayers, as their changes of work function are off by 69 to 87%, mostly too negative, and their energies are unchecked. A second, harder search of 55 random layers found a packing over 0.1 eV lower for 3 of them, by up to 0.3 eV (16%). It moved their changes of work function, which depend strongly on the packing, by about 0.14 eV (12%) on average, and by up to 1.6 eV."], "members": [{"member": "R–COOH → RCOO* + ½ H₂", "rev-vdW-DF2": 0.2, "r²SCAN+rVV10": 0.31, "optB88-vdW": 0.25, "BEEF-vdW": 0.42}, {"member": "R–C≡CH → RCC* + ½ H₂", "rev-vdW-DF2": -0.34, "r²SCAN+rVV10": -0.32, "optB88-vdW": -0.31, "BEEF-vdW": -0.19}, {"member": "R–NH₂ → RNH₂*", "rev-vdW-DF2": -1.26, "r²SCAN+rVV10": -1.23, "optB88-vdW": -1.24, "BEEF-vdW": -1.15}, {"member": "R–OH → RO* + ½ H₂", "rev-vdW-DF2": 0.56, "r²SCAN+rVV10": 0.66, "optB88-vdW": 0.61, "BEEF-vdW": 0.74}, {"member": "R–PO(OH)₂ → RPO₃* + H₂", "rev-vdW-DF2": 1.82, "r²SCAN+rVV10": 2.03, "optB88-vdW": 1.89, "BEEF-vdW": 2.1}, {"member": "R–PO(OH)₂ → RPO₃H* + ½ H₂", "rev-vdW-DF2": 0.79, "r²SCAN+rVV10": 0.92, "optB88-vdW": 0.85, "BEEF-vdW": 1.01}, {"member": "R–SH → RS* + ½ H₂", "rev-vdW-DF2": -0.25, "r²SCAN+rVV10": -0.17, "optB88-vdW": -0.22, "BEEF-vdW": -0.07}, {"member": "R–SO₃H → RSO₃* + ½ H₂", "rev-vdW-DF2": 0.67, "r²SCAN+rVV10": 0.78, "optB88-vdW": 0.72, "BEEF-vdW": 0.9}], "agreement": {"margin": 0.3, "all methods": {"on_each_member's_sign": {"agree": 5, "disagree": 0, "too_close_to_tell": 3}, "on_each_pair's_order": {"agree": 24, "disagree": 0, "too_close_to_tell": 4}}, "r²SCAN+rVV10 against rev-vdW-DF2": {"on_each_member's_sign": {"agree": 6, "disagree": 0, "too_close_to_tell": 2}, "on_each_pair's_order": {"agree": 24, "disagree": 0, "too_close_to_tell": 4}, "mean_difference": 0.0987, "mean_absolute_difference_as_percent_of_the_mean_size": 13.4, "mean_absolute_difference_in_changes_between_members_as_percent_of_their_mean_size": 6.4}, "optB88-vdW against rev-vdW-DF2": {"on_each_member's_sign": {"agree": 6, "disagree": 0, "too_close_to_tell": 2}, "on_each_pair's_order": {"agree": 24, "disagree": 0, "too_close_to_tell": 4}, "mean_difference": 0.045, "mean_absolute_difference_as_percent_of_the_mean_size": 6.1, "mean_absolute_difference_in_changes_between_members_as_percent_of_their_mean_size": 1.8}, "BEEF-vdW against rev-vdW-DF2": {"on_each_member's_sign": {"agree": 5, "disagree": 0, "too_close_to_tell": 3}, "on_each_pair's_order": {"agree": 24, "disagree": 0, "too_close_to_tell": 4}, "mean_difference": 0.196, "mean_absolute_difference_as_percent_of_the_mean_size": 26.7, "mean_absolute_difference_in_changes_between_members_as_percent_of_their_mean_size": 5.8}}}]}